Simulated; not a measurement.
{"material": "amorphous As₂₇Si₅S₅₅.₈Te₁₂.₂", "family": "chalcogenide glasses", "design": {"Ge": 0, "As": 27, "Sb": 0, "Si": 5, "Ga": 0, "chalcogens": {"S": 82, "Te": 18}}, "nominal_atomic_percent": {"As": 27, "Si": 5, "S": 55.76, "Te": 12.24}, "method": "One small cell of this glass, which a learned potential quenched from the melt. r²SCAN-D3 in the DFT code relaxed the atoms without spin, in a cell whose volume the potential had set, and HSE06 was run on the result. A gap lies between a cell's highest filled and lowest empty levels at Γ. The gap without tail states leaves about four orbitals per hundred atoms out of each band. The formation energy is from the elements' crystals, with no correction. The quench is many orders of magnitude faster than any real melt's, and the glass has no hydrogen or pores, so a deposited film may be denser or lighter. This composition may crystallise or unmix when it is really melted. In tests r²SCAN-D3 lowered the potential's resting cells by 20 to 75 meV/atom, so the potential's structures are approximate.", "check_against_measurements": "None of these values has been checked against measurements.", "atoms_in_the_cell": {"As": 22, "S": 45, "Si": 4, "Te": 10}, "shows_crystalline_order": false, "formation_energy_ev_per_atom": -0.125, "r2scan_gap_ev": 0.396, "r2scan_gap_without_tail_states_ev": 1.812, "hse06_gap_ev": 0.63, "hse06_gap_without_tail_states_ev": 2.3, "relaxation": {"converged": true, "steps": 32, "energy_change_ev": -2.171, "largest_force_left_ev_per_angstrom": 0.052}, "structure_from_the_learned_potential": {"cubic_cell_side_angstrom": 13.244, "positions_angstrom": {"As": [[1.026, 6.176, 4.269], [3.2, 10.859, 9.679], [0.414, 9.515, 8.87], [1.635, 6.106, 9.811], [2.295, 5.18, 6.303], [11.124, 11.502, 8.057], [2.239, 7.902, 0.451], [12.071, 0.942, 11.154], [6.933, 7.736, 11.822], [9.585, 0.968, 6.927], [5.191, 12.916, 0.335], [9.549, 4.266, 6.114], [3.786, 0.878, 10.663], [1.382, 1.647, 3.989], [8.574, 4.925, 10.372], [12.399, 0.535, 1.379], [9.064, 8.264, 1.278], [8.345, 5.191, 2.921], [8.369, 12.134, 4.347], [13.106, 7.428, 1.263], [9.042, 1.692, 2.268], [12.348, 5.664, 7.161]], "S": [[0.37, 1.19, 12.797], [2.497, 12.346, 11.23], [2.288, 6.918, 7.749], [6.178, 8.06, 8.43], [12.359, 3.383, 7.294], [3.233, 7.92, 2.497], [0.229, 0.921, 9.342], [5.495, 2.214, 1.584], [9.769, 6.976, 3.007], [11.604, 3.174, 10.764], [1.898, 9.182, 10.568], [1.691, 11.162, 8.001], [8.9, 9.406, 6.379], [10.046, 0.303, 3.778], [0.82, 8.326, 5.012], [0.445, 13.028, 4.891], [7.089, 9.036, 2.13], [9.992, 3.628, 3.019], [3.213, 10.813, 4.454], [6.321, 4.787, 10.149], [7.305, 12.408, 1.035], [12.226, 5.438, 4.768], [0.797, 10.562, 2.314], [7.758, 5.263, 5.16], [2.548, 0.436, 2.456], [12.168, 10.874, 9.972], [9.63, 9.78, 8.287], [7.767, 9.838, 11.991], [8.791, 7.159, 10.649], [7.719, 13.039, 6.343], [3.112, 5.9, 13.132], [12.682, 6.28, 9.695], [4.198, 5.828, 5.298], [9.928, 10.617, 5.121], [5.318, 8.269, 10.242], [4.084, 0.335, 8.469], [10.455, 1.271, 0.511], [10.132, 5.933, 7.521], [10.256, 10.123, 1.882], [12.916, 2.371, 2.708], [1.829, 3.82, 9.532], [8.541, 2.869, 7.626], [5.774, 0.056, 11.413], [9.857, 13.188, 8.944], [4.666, 10.632, 0.177]], "Si": [[1.738, 12.05, 3.52], [13.115, 3.002, 9.244], [6.73, 10.413, 0.535], [2.011, 9.318, 3.534]], "Te": [[4.528, 4.101, 3.504], [6.018, 5.626, 7.92], [5.74, 3.666, 12.975], [12.645, 5.068, 0.271], [8.485, 4.078, 12.9], [5.441, 1.928, 5.0], [4.767, 2.534, 7.592], [11.967, 8.205, 12.275], [11.254, 10.778, 13.025], [1.905, 4.196, 1.135]]}}, "structure_relaxed_by_dft": {"cubic_cell_side_angstrom": 13.244, "positions_angstrom": {"As": [[0.988, 6.064, 4.145], [3.773, 11.557, 10.068], [1.152, 10.072, 8.995], [1.336, 6.144, 9.942], [2.421, 5.222, 6.271], [11.364, 11.561, 8.063], [2.196, 7.819, 0.563], [11.935, 0.834, 11.043], [6.925, 7.601, 11.525], [9.504, 0.657, 7.002], [5.505, 12.933, 0.194], [9.697, 3.852, 6.144], [4.533, 1.624, 10.886], [1.269, 1.612, 3.959], [8.296, 4.723, 10.336], [12.279, 0.3, 1.379], [8.991, 8.003, 1.265], [8.288, 5.032, 3.043], [8.105, 12.216, 4.289], [13.039, 7.457, 1.308], [8.976, 1.641, 2.226], [12.309, 5.776, 7.202]], "S": [[0.228, 0.684, 12.743], [3.008, 0.025, 11.368], [2.374, 6.696, 7.974], [6.006, 7.5, 8.123], [12.756, 3.517, 7.326], [3.312, 7.819, 2.576], [0.201, 0.969, 9.34], [4.88, 2.862, 1.242], [9.543, 6.931, 3.201], [11.535, 3.115, 10.8], [2.305, 10.026, 10.934], [2.455, 11.722, 8.205], [8.687, 9.813, 6.812], [9.936, 0.271, 3.768], [0.771, 8.203, 4.988], [0.467, 12.938, 4.905], [6.844, 8.698, 1.805], [10.037, 3.592, 2.765], [3.214, 10.694, 4.644], [6.029, 4.62, 10.27], [7.533, 12.099, 0.851], [12.361, 5.133, 4.519], [0.945, 10.48, 2.328], [7.771, 4.588, 5.191], [2.61, 0.369, 2.556], [12.492, 11.071, 9.956], [10.396, 9.491, 7.881], [7.764, 9.685, 11.78], [8.611, 6.975, 10.238], [7.523, 13.05, 6.285], [2.809, 5.8, 13.026], [12.386, 6.152, 9.558], [4.352, 5.952, 5.524], [9.2, 10.234, 4.868], [5.263, 8.007, 9.894], [4.989, 1.209, 8.688], [10.38, 1.17, 0.497], [10.039, 5.761, 7.292], [10.201, 9.85, 1.92], [12.877, 2.244, 2.563], [1.735, 3.889, 10.086], [8.699, 2.591, 7.794], [6.383, 0.427, 11.474], [9.683, 12.775, 8.968], [4.701, 10.761, 13.2]], "Si": [[1.831, 11.944, 3.607], [13.111, 3.075, 9.388], [6.718, 10.201, 0.322], [2.076, 9.188, 3.633]], "Te": [[4.452, 4.282, 3.471], [5.778, 5.017, 7.892], [5.752, 4.839, 0.255], [12.453, 5.197, 0.141], [8.472, 4.34, 12.97], [4.992, 2.204, 5.233], [3.335, 2.609, 7.421], [12.193, 8.382, 12.26], [11.039, 10.753, 13.093], [1.55, 4.018, 0.924]]}}, "run_times": ["a learned potential's quench at 0.5 K/ps in LAMMPS, 4 melts to a run, 4 runs (400 atoms): 5,717 to 7,730 s each on 4 vCPUs (AMD EPYC).", "a learned potential's quench of 6 small cells in LAMMPS (81 atoms): 196 s on 4 vCPUs (AMD EPYC).", "r²SCAN-D3 relaxation, 6 runs (81 to 82 atoms): 97 to 354 s each on 16 vCPUs (AMD EPYC, Intel Xeon).", "r²SCAN-D3 single point, 6 runs (81 to 82 atoms): 7 to 33 s each on 16 vCPUs (AMD EPYC, Intel Xeon).", "HSE06 single point, 6 runs (81 to 82 atoms): 17 to 58 s each on 16 vCPUs (AMD EPYC, Intel Xeon)."]}